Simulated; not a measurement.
{"material": "Fm-3m Pt(111) on P6₃mc CdS(0001)A", "family": "metals on semiconductors and insulators", "design": {"substrate": "CdS", "film": "Pt", "fit": 1}, "method": "One abrupt interface between two stoichiometric slabs in vacuum, at 0 K, with the film strained to the substrate. Indices are on the axes of each space group's standard setting. Each crystal was relaxed beforehand in r²SCAN+rVV10 in VASP. The learned potential PET-MAD ranked its faces and endings, and with D3 chose the arrangement, and but for magnetic metals and some other magnets set the film's thinning and inner displacements and each slab's far face, which DFT holds as they are. r²SCAN+rVV10 in our DFT code (PAW, 480 eV, dipole correction) relaxed up to 6 Å on each side of the interface, and the same atoms of each slab alone, for up to three pairs of endings. The values are those of the pair with the highest work of separation less the cost of its two cuts, which is the potential's less what the bare slabs gain in DFT. Band edges are those of the unstrained bulk crystals in HSE06, plus any spin–orbit shift from r²SCAN in VASP, lined up by the atoms' potentials in each slab's middle, and followed to the interface along any field there.", "check_against_measurements": {"summary": "The barriers were compared with published measurements on 249 pairs, whatever face was measured and with a pair's two barriers related by its measured gap, and were 0.45 eV off for electrons and 0.53 for holes (root mean square), with the largest misses on wide gaps. Their differences between two substrates under one metal beat predicting none, though for electrons only narrowly without the gaps of over 5 eV, but those between two metals on one substrate didn't: they were 0.44 eV off against 0.38, though 70% of those measured at 0.2 eV or more had the right sign. The works were compared with those of 62 pairs, mostly from liquid drops on ceramics or glass and then raised by 28% (the median by which the solid metals' calculated surface energies exceed their liquids' measured surface tensions), and were 0.76 J/m² too high on average, most of all on nitrides, SiC and diamond, and their differences were worse than predicting none (1.04 against 0.54 J/m²). The dipole is unchecked. Where two metals' barriers were calculated to differ by 0.65 eV or more, the measured difference was typically a third of that, so a ranking of metals is the calculation's, and may not hold in real contacts. The 25 electron barriers that were calculated at 0.6 eV or less, with 1.5 eV or more for holes, were 0.5 eV too low on average. About a fifth of the library was added after this comparison: most of its magnets, ordered alloys and semimetals, every crystal of over 24 atoms, and those with Pr, Nd or a noble gas. Eleven electron barriers with those metals, seven of them Cr's, were then 0.77 eV off, or 0.43 without Cr on BN, which was 2.2 eV too low. Three more were stopped unfinished.", "properties": {"electron barrier": {"bar": "missed, with an error in a change of substrate of 0.63 eV, against a bar of 0.40 and 1.31 for predicting no change", "least_change_taken_as_resolved": "0.65 eV"}, "hole barrier": {"bar": "missed, with an error in a change of substrate of 0.80 eV, against a bar of 0.40 and 1.71 for predicting no change", "least_change_taken_as_resolved": "0.8 eV"}}, "failed": {"a barrier's change between two metals on one substrate": "an error of 0.44 eV, against a bar of 0.40 and 0.38 for predicting no change", "work of separation": "an error in a change of 1.04 J/m², against a bar of 0.45 and 0.54 for predicting no change"}}, "known_limit": "Against measurements of liquid metals on crystals with a gap, this method's works of separation did worse than predicting no change. They are those of ideal, clean faces, and can be many times the measured ones, above all on diamond, SiC and nitrides.", "warnings": ["Nothing tests how far the two crystals would react in time, or whether this interface could be grown. Other faces, endings or oxygen contents can give very different values."], "caution": "Some of these results are doubtful; see the notes after them.", "substrate": {"formula": "CdS", "space_group": "P6_3mc", "lattice_lengths_A": [4.149, 4.149, 6.761], "face": "(0001)A", "cells_in_the_ending": 4, "outer_planes_before_relaxing": "S, Cd₄ at 2.5 Å", "on_the_relaxed_bare_face": "each element's outermost atom lies at a depth of 0.0 Å for S and 1.5 Å for Cd", "hse06_gap_eV": 2.19, "r2scan_rvv10_gap_without_spin_orbit_coupling_eV": 1.59, "spin_orbit_coupling_included": true, "bare_ionisation_energy_eV": 6.66, "bare_electron_affinity_eV": 4.47}, "film": {"formula": "Pt", "space_group": "Fm-3m", "lattice_lengths_A": [3.935, 3.935, 3.935], "face": "(111)", "cells_in_the_ending": 1, "outer_planes_before_relaxing": "Pt, Pt at 2.3 Å", "note": "The lattice lengths are the unstrained crystal's, and the bare levels the strained film's.", "bare_work_function_eV": 5.85}, "fit": "9 cells of Pt(111) on 4 of CdS(0001)A, with [1-10] along [11-20], in 59.6 Å² and 110 atoms; the film is strained by −0.6% and −0.6% in the plane and +1.0% along its normal", "values": {"electron_barrier_eV": 1.25, "hole_barrier_eV": 0.94, "work_of_separation_J_per_m2": 2.01, "shortest_distance_across_A": 2.23, "interface_dipole_eV": 0.14}, "standard_errors": {}, "definitions": {"electron_barrier_eV": "The substrate's conduction edge less the Fermi level.", "hole_barrier_eV": "The Fermi level less the substrate's valence edge.", "work_of_separation_J_per_m2": "The energy to part the interface into two relaxed slabs, with the film still strained.", "shortest_distance_across_A": "The shortest distance between an atom of the substrate and one of the film.", "interface_dipole_eV": "How far joining raises the film's levels against the substrate's, from where a common vacuum level puts them."}, "search": ["the learned potential PET-MAD, with D3's dispersion, relaxed 32 placings of 2 pairs of endings, and has a work of separation of 1.96 J/m² for this one", "CdS(0001)A is made neutral by a partly filled outer plane, and ends, before relaxing and in 4 cells of its face, in S, Cd₄ at 2.5 Å"], "other_endings": ["in the same DFT with CdS ending in Cd₃, S₄ at 0.8 Å, which ranks 0.65 J/m² behind: electron barrier 0.51 eV, hole barrier 1.68 eV, dipole +1.45 eV and work of separation 1.32 J/m², with a bare ionisation energy of 6.08 eV for CdS and Pt–S nearest across (its joined cell's furthest atom, of S, moved 0.79 Å)"], "bonding": "shortest distance across 2.23 Å (Pt–S, the film's atom first); contacts within 1.17 times their covalent radii and 0.7 Å of both atoms' shortest: Pt–S 5.0 per nm² at 2.23 Å, Pt–Cd 18.4 per nm² at 2.83–3.27 Å", "structure": {"cell_A": [[8.298, 0.0, 0.0], [-4.149, 7.187, 0.0], [0.0, 0.0, 50.4]], "symbols": "S S S Cd Cd Cd Cd S S S S Cd Cd Cd Cd S S S S Cd Cd Cd Cd S S S S Cd Cd Cd Cd S S S S Cd Cd Cd Cd S S S S Cd Cd Cd Cd S S S S Cd Cd Cd Cd S Pt Pt Pt Pt Pt Pt Pt Pt Pt Pt Pt Pt Pt Pt Pt Pt Pt Pt Pt Pt Pt Pt Pt Pt Pt Pt Pt Pt Pt Pt Pt Pt Pt Pt Pt Pt Pt Pt Pt Pt Pt Pt Pt Pt Pt Pt Pt Pt Pt Pt Pt Pt Pt Pt", "substrate_atoms": 56, "positions_from_the_learned_potential_A": [[4.18, 4.82, 7.53], [2.06, 1.14, 7.53], [-0.06, 4.82, 7.53], [2.06, 5.55, 8.51], [3.75, 2.62, 8.51], [-2.09, 5.99, 8.49], [0.37, 2.62, 8.51], [2.07, 6.0, 11.0], [4.15, 2.4, 11.0], [-2.08, 5.99, 11.05], [-0.01, 2.4, 11.0], [6.21, 1.2, 11.83], [4.15, 4.8, 11.83], [2.07, 1.19, 11.84], [-0.02, 4.8, 11.83], [6.22, 1.2, 14.38], [4.15, 4.79, 14.38], [2.07, 1.2, 14.38], [-0.0, 4.79, 14.38], [2.07, 5.99, 15.22], [4.15, 2.4, 15.22], [-2.07, 5.99, 15.22], [-0.0, 2.4, 15.22], [2.07, 5.99, 17.76], [4.15, 2.4, 17.76], [-2.07, 5.99, 17.76], [-0.0, 2.4, 17.76], [6.22, 1.2, 18.6], [4.15, 4.79, 18.6], [2.07, 1.2, 18.6], [-0.0, 4.79, 18.6], [6.22, 1.2, 21.14], [4.15, 4.79, 21.14], [2.07, 1.2, 21.14], [-0.0, 4.79, 21.14], [2.07, 5.99, 21.98], [4.15, 2.4, 21.98], [-2.07, 5.99, 21.98], [-0.0, 2.4, 21.98], [2.07, 5.99, 24.52], [4.15, 2.4, 24.52], [-2.07, 5.99, 24.52], [-0.0, 2.4, 24.52], [6.22, 1.2, 25.23], [4.16, 4.79, 25.39], [2.08, 1.19, 25.39], [-0.01, 4.8, 25.38], [6.23, 1.19, 27.75], [4.19, 4.8, 27.92], [2.08, 1.16, 27.91], [-0.02, 4.81, 27.9], [2.09, 6.11, 28.75], [4.26, 2.33, 28.75], [-2.06, 5.99, 28.9], [-0.1, 2.33, 28.73], [2.07, 3.58, 30.05], [6.24, 1.19, 42.87], [-0.68, 1.98, 40.56], [4.85, 0.38, 38.29], [6.22, 1.18, 36.03], [-0.71, 1.97, 33.71], [6.21, 2.78, 31.3], [0.7, 1.19, 42.87], [2.09, 1.98, 40.56], [7.62, 0.38, 38.29], [0.68, 1.18, 36.02], [2.06, 1.97, 33.76], [0.56, 2.71, 31.46], [3.47, 1.19, 42.87], [4.85, 1.98, 40.56], [2.08, 0.38, 38.29], [3.47, 1.18, 36.02], [4.84, 1.97, 33.71], [3.56, 2.71, 31.47], [3.47, 5.98, 42.87], [-3.45, 6.77, 40.56], [2.08, 5.18, 38.29], [3.46, 5.98, 36.02], [-3.48, 6.78, 33.72], [7.59, 0.39, 31.3], [-2.06, 5.98, 42.87], [-0.68, 6.77, 40.56], [4.85, 5.18, 38.29], [-2.07, 5.97, 36.01], [-0.69, 6.78, 33.72], [2.06, 0.35, 31.4], [0.7, 5.98, 42.87], [2.09, 6.77, 40.56], [-0.68, 5.18, 38.29], [0.69, 5.98, 36.02], [2.07, 6.78, 33.71], [4.83, 0.38, 31.3], [4.85, 3.58, 42.87], [-2.06, 4.38, 40.56], [3.47, 2.78, 38.29], [4.85, 3.57, 36.02], [-2.08, 4.36, 33.72], [4.85, 5.19, 31.4], [-0.68, 3.58, 42.87], [0.7, 4.38, 40.56], [6.23, 2.78, 38.29], [-0.7, 3.57, 36.02], [0.68, 4.38, 33.76], [-0.74, 5.19, 31.4], [2.09, 3.58, 42.87], [3.47, 4.38, 40.56], [0.7, 2.78, 38.29], [2.08, 3.58, 36.03], [3.45, 4.38, 33.76], [2.06, 5.31, 31.47]], "relaxed_positions_A": [[4.18, 4.82, 7.53], [2.06, 1.14, 7.53], [-0.06, 4.82, 7.53], [2.06, 5.55, 8.51], [3.75, 2.62, 8.51], [-2.09, 5.99, 8.49], [0.37, 2.62, 8.51], [2.07, 6.0, 11.0], [4.15, 2.4, 11.0], [-2.08, 5.99, 11.05], [-0.01, 2.4, 11.0], [6.21, 1.2, 11.83], [4.15, 4.8, 11.83], [2.07, 1.19, 11.84], [-0.02, 4.8, 11.83], [6.22, 1.2, 14.38], [4.15, 4.79, 14.38], [2.07, 1.2, 14.38], [0.0, 4.79, 14.38], [2.07, 5.99, 15.22], [4.15, 2.4, 15.22], [-2.07, 5.99, 15.22], [0.0, 2.4, 15.22], [2.07, 5.99, 17.76], [4.15, 2.4, 17.76], [-2.07, 5.99, 17.76], [0.0, 2.4, 17.76], [6.22, 1.2, 18.6], [4.15, 4.79, 18.6], [2.07, 1.2, 18.6], [0.0, 4.79, 18.6], [6.22, 1.2, 21.14], [4.15, 4.79, 21.14], [2.07, 1.2, 21.14], [0.0, 4.79, 21.14], [2.07, 5.99, 21.98], [4.15, 2.4, 21.98], [-2.07, 5.99, 21.98], [0.0, 2.4, 21.98], [2.07, 5.99, 24.52], [4.15, 2.4, 24.52], [-2.07, 5.99, 24.52], [0.0, 2.4, 24.52], [6.22, 1.2, 25.2], [4.16, 4.8, 25.39], [2.07, 1.18, 25.39], [-0.02, 4.8, 25.38], [6.22, 1.19, 27.72], [4.18, 4.8, 27.92], [2.08, 1.16, 27.92], [-0.03, 4.81, 27.91], [2.08, 6.12, 28.76], [4.28, 2.31, 28.8], [-2.07, 5.98, 28.97], [-0.11, 2.33, 28.75], [2.06, 3.58, 30.08], [6.28, 1.15, 42.88], [-0.64, 1.95, 40.57], [4.89, 0.35, 38.3], [6.24, 1.17, 36.05], [-0.71, 1.98, 33.74], [6.2, 2.79, 31.31], [0.75, 1.15, 42.88], [2.13, 1.95, 40.57], [7.66, 0.35, 38.3], [0.69, 1.18, 36.03], [2.06, 1.98, 33.78], [0.55, 2.72, 31.48], [3.51, 1.15, 42.88], [4.9, 1.95, 40.57], [2.13, 0.35, 38.3], [3.47, 1.18, 36.03], [4.84, 1.98, 33.74], [3.55, 2.72, 31.51], [3.51, 5.94, 42.88], [-3.4, 6.74, 40.57], [2.13, 5.14, 38.3], [3.46, 5.97, 36.04], [-3.47, 6.78, 33.76], [7.58, 0.4, 31.32], [-2.02, 5.94, 42.88], [-0.64, 6.74, 40.57], [4.89, 5.14, 38.3], [-2.06, 5.96, 36.04], [-0.69, 6.78, 33.75], [2.05, 0.36, 31.44], [0.75, 5.94, 42.88], [2.13, 6.74, 40.57], [-0.64, 5.14, 38.3], [0.7, 5.97, 36.04], [2.06, 6.79, 33.74], [4.82, 0.4, 31.31], [4.9, 3.55, 42.88], [-2.02, 4.34, 40.57], [3.51, 2.74, 38.3], [4.85, 3.57, 36.03], [-2.08, 4.37, 33.75], [4.85, 5.2, 31.44], [-0.64, 3.55, 42.88], [0.75, 4.34, 40.57], [6.28, 2.74, 38.3], [-0.69, 3.57, 36.04], [0.68, 4.38, 33.77], [-0.74, 5.2, 31.44], [2.13, 3.55, 42.88], [3.51, 4.34, 40.57], [0.75, 2.74, 38.3], [2.08, 3.57, 36.05], [3.45, 4.38, 33.78], [2.06, 5.32, 31.48]], "largest_force_eV_per_A": 0.053}, "notes_on_the_results": {"warnings": ["The slab of CdS carries a field, by which its levels are put 0.17 eV higher at the interface than in its middle. The values are less sure for that.", "CdS's bare levels, and so the dipole, are those of its partly filled plane, and may be far from a real surface's. So may the line-up, where the crystals hardly bond.", "The joined cell has rearranged, moving an atom of S in CdS by 2.7 Å, and another search could end elsewhere.", "Alone, the slab of CdS has rearranged, moving an atom of S by 2.5 Å, much as in the joined cell. Its bare levels are that slab's, and the work is measured against it."]}, "run_times": ["structure search with the learned potential PET-MAD and D3 (110 atoms): 301 s on 16 vCPUs (AMD EPYC).", "r²SCAN+rVV10 potentials and edges of a bulk crystal in our DFT code (4 atoms): 5 s on 16 vCPUs (Intel Xeon).", "HSE06 band edges of a bulk crystal in our DFT code (4 atoms): 23 s on 16 vCPUs (Intel Xeon).", "r²SCAN+rVV10 relaxation of a slab in our DFT code, 5 runs (54 to 110 atoms): 54 to 810 s each on 16 vCPUs (Intel Xeon).", "r²SCAN+rVV10 single point of a slab in our DFT code, 2 runs (110 atoms): 511 to 1,575 s each on 60 vCPUs (Intel Xeon).", "r²SCAN+rVV10 single point of a slab in our DFT code, 3 runs (54 to 56 atoms): 72 to 1,015 s each on 16 vCPUs (Intel Xeon)."]}